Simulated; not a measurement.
{"formula": "MnPd12Au5", "space_group": "C2/m", "property": "magnetic ground state among collinear orders", "method": {"name": "r²SCAN", "program": "dft", "known_error": "On metals of V to Ni other than oxides and halides in our tests, it told rightly whether a magnet has a net moment or is an antiferromagnet in 82 of 96, made strong magnets' net moments 14% too large on average, and gave moments to 13 of 22 that have no magnetic order. Its competing phases and elements may have used any of our builds. Put on one zero, their energies agreed within 0.13 meV per atom in nine of ten, but about one magnetic run in fifty ended in another state."}, "notes": ["The moments are spins alone, and a site's is that within a sphere whose radius is about 0.4 of its atom's shortest bond.", "A label such as Pd1 counts that element's sites, in the structure's order.", "The values with spin–orbit coupling rest on a further run, with no atom moved and the spins started along c. All the others leave it out.", "Moments that are too large can reverse the polarisation's sign, as they do in iron.", "In our tests r²SCAN made most magnetic metals' net moments too large, a few by over half. A weak moment can be several times too large, and even a large one may not be real."], "caution": "Some of these results are doubtful; see the notes after them.", "values": {"magnetic_order": "ferromagnetic", "kind_of_order_is_decided_in_this_method": true, "net_moment_μB_per_formula_unit": 6.69, "magnetisation_T": 0.28, "site_moments_μB": {"Mn": 4.25, "Pd1": 0.16, "Pd2": 0.2, "Pd3": 0.2, "Pd4": 0.18, "Au1": 0.04, "Au2": 0.05, "Au3": 0.04}, "spin_polarisation_at_fermi_level_percent": -54, "with_spin_orbit": {"sizes_of_spin_moments_μB": {"Mn": 4.24, "Pd": 0.14}, "net_spin_moment_μB_per_formula_unit": 6.1}, "without_it_on_the_same_k_points": {"sizes_of_spin_moments_μB": {"Mn": 4.25, "Pd": 0.16}, "net_spin_moment_μB_per_formula_unit": 6.41}, "list_of_orders": [{"order": "parallel spins", "energy_meV_per_magnetic_atom": 0}, {"order": "spins opposed in half of the Mn–Mn pairs at 4.87 Å and none at 8.41 Å", "energy_meV_per_magnetic_atom": 7.2}, {"order": "spins opposed in all of the Mn–Mn pairs at 4.87 Å and none at 8.41 Å", "energy_meV_per_magnetic_atom": 10.9}, {"order": "spins opposed in none of the Mn–Mn pairs at 4.87 Å and 2/3 at 8.41 Å", "energy_meV_per_magnetic_atom": 14.5}]}, "structure": {"cell": {"a": 14.565, "b": 8.418, "c": 4.862, "beta": 109.38}, "sites": [["Mn", "2a", 0, 0, 0], ["Pd", "4g", 0, 0.3283, 0], ["Pd", "4h", 0, 0.1644, 0.5], ["Pd", "8j", 0.164, 0.1653, 0.9966], ["Pd", "8j", 0.1671, 0.3318, 0.5015], ["Au", "2d", 0, 0.5, 0.5], ["Au", "4i", 0.1646, 0, 0.4927], ["Au", "4i", 0.333, 0, 0.998]], "relaxed_in": "r²SCAN", "starting_structure": "a guess, made by putting other elements into another crystal's structure, and relaxing or resizing it with learned potentials"}, "ground_state": {"method": "r²SCAN", "program": "dft", "energy_above_hull_meV_per_atom": 7}, "notes_on_the_results": {"notes": ["By their coarse meshes of k-points, the list's energies can be several meV off.", "The polarisation is averaged over about 0.1 eV, and is negative since it favours the minority spin.", "This is the lowest state found from seven collinear starts. The list's distances and energies, per Mn, are from rougher runs with fewer k-points, on the structure relaxed from parallel spins. With the two compared states relaxed and with the full k-points, the best other state lies 18.8 meV per Mn higher. The list leaves out further states, from +15.9 up."]}}